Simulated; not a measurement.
{"property": "segregation of a dopant, solute or vacancy to a planar fault", "host": "Ti", "host_structure": "hcp", "fault": "top of the slip by 1/3[-1 2 -1 0] on (1 0 -1 0)", "guest": "Zr on a site of Ti", "series": ["Guests on sites of Ti at the top of the slip by 1/3[-1 2 -1 0] on (1 0 -1 0) in hcp Ti"], "definition": "A segregation energy is that of the cell with the guest at a site, less that with it at the reference, 11.1 Å from the fault's middle. A negative one means that the fault binds the guest. The crystal has slipped by 0.35 of the vector, where its energy is highest, so a negative one lowers the barrier to slip.", "method": "r²SCAN, with plane waves and PAW, in a fixed periodic cell of 144 sites, in which the faults lie 23 Å apart and the guest 11.0 Å from its images. The learned potential PET-MAD, which knows no charge, relaxed 15 starts, with the guest or its neighbours pushed off each site. r²SCAN relaxed every atom, from each ideal site, keeping each start's symmetry, with each atomic plane's centre held sideways. The plane waves faded out smoothly about a cutoff of 360 eV, with Gaussian smearing of 0.2 eV, and energies are taken to zero width. It was relaxed on 3×3×1 k-points, and its energy is on 6×6×2. The DFT code's search for lower electronic states ran on each final structure, on the coarser mesh, and included magnetic ones. PBEsol and RPBE repeated the main sites as single points on r²SCAN's structures, at 330 and 330 eV. The structures were scaled by 0.989 for PBEsol and 1.011 for RPBE, which brings the pure host to that functional's own volume. There is no spin–orbit coupling, and no vibration or temperature. Neighbours are listed out to 3.51 Å, or to 1.22 times the nearest one's distance if that is more.", "known_errors": "These segregation energies haven't been checked against measurements. Wider or longer cells, or denser k-meshes, moved the energies of ten substitutional solutes in nonmagnetic elemental metals by 0.005 eV (5%) on average, and at most by 0.02. Larger cells weren't tried in compounds. A search with three times the starts and no symmetry changed one of 13 cases drawn at random, none of them an interstitial, by over 0.01 eV. That was Ni in TiN, by 0.06, which can leave its site in several directions. A metal's expansion is an estimate, corrected by the finer mesh's stress and a guessed stiffness, and can differ by 0.05 Å from its relaxed structure's.", "doubts": ["Some of these results are doubtful; see the notes after them."], "segregation_energy_on_the_site_nearest_the_fault's_middle_eV": {"PBEsol": -0.208, "RPBE": -0.224}, "sites": [{"height_ang": -0.81, "segregation_energy_eV": {"PBEsol": -0.208, "RPBE": -0.224}, "r2SCAN": {"without_the_guest": {"neighbours_ang": "1 Ti at 2.703, 6 Ti at 2.935, 2 Ti at 2.994, 2 Ti at 3.014, 2 Ti at 3.416", "moment_muB": -0.44}, "neighbours_ang": "1 Ti at 2.729, 1 Ti at 2.977, 2 Ti at 2.998, 2 Ti at 3.011, 2 Ti at 3.058, 1 Ti at 3.087, 1 Ti at 3.111, 1 Ti at 3.123, 2 Ti at 3.341", "move_off_the_site_ang": 0.11, "moment_muB": 0.02}}, {"height_ang": -1.85, "segregation_energy_eV": {"PBEsol": -0.084, "RPBE": -0.071}, "r2SCAN": {"without_the_guest": {"neighbours_ang": "1 Ti at 2.703, 2 Ti at 2.801, 2 Ti at 2.898, 6 Ti at 2.935", "moment_muB": 0.41}, "neighbours_ang": "1 Ti at 2.772, 2 Ti at 2.911, 2 Ti at 2.969, 1 Ti at 2.975, 2 Ti at 2.992, 1 Ti at 3.022, 1 Ti at 3.027, 1 Ti at 3.050", "move_off_the_site_ang": 0.13, "moment_muB": -0.1}}, {"height_ang": -3.42, "r2SCAN": {"without_the_guest": {"neighbours_ang": "2 Ti at 2.801, 4 Ti at 2.898, 2 Ti at 2.936, 2 Ti at 2.957, 2 Ti at 2.994", "moment_muB": 0.0}, "neighbours_ang": "2 Ti at 2.877, 2 Ti at 2.960, 3 Ti at 2.970, 1 Ti at 2.984, 1 Ti at 3.007, 2 Ti at 3.035, 1 Ti at 3.089", "move_off_the_site_ang": 0.05, "moment_muB": 0.0}}, {"height_ang": -9.42, "r2SCAN": {"without_the_guest": {"neighbours_ang": "2 Ti at 2.866, 4 Ti at 2.879, 6 Ti at 2.936", "moment_muB": -0.01}, "neighbours_ang": "2 Ti at 2.930, 4 Ti at 2.943, 4 Ti at 2.987, 2 Ti at 2.997", "move_off_the_site_ang": 0.01, "moment_muB": 0.0}}, {"height_ang": 11.1, "role": "the reference", "stands_at_eV": 0.0, "r2SCAN": {"without_the_guest": {"neighbours_ang": "2 Ti at 2.866, 4 Ti at 2.876, 4 Ti at 2.936, 2 Ti at 2.943", "moment_muB": -0.0}, "neighbours_ang": "2 Ti at 2.929, 4 Ti at 2.940, 2 Ti at 2.986, 4 Ti at 2.995", "move_off_the_site_ang": 0.01, "moment_muB": 0.0}}], "clean_fault_r2SCAN": {"energy_mJ_per_m2": 294, "expansion_along_the_normal_ang": 0.18, "volume_for_each_site_ang3": 17.45}, "perfect_crystal_r2SCAN": {"space_group": "P6_3/mmc (194)", "unstrained_cell_to_which_the_indices_refer": {"a_ang": 2.936, "b_ang": 2.936, "c_ang": 4.639, "alpha": 90.0, "beta": 90.0, "gamma": 120.0}, "bulk_modulus_at_fixed_shape_and_sites_GPa": 117}, "structures_r2SCAN": {"about": "The atoms are those nearest the guest, in Å from it, with z along the fault's normal.", "cell_ang": [[5.872, -9.278, 0.0], [5.872, 9.278, 0.0], [0.44, 0.0, 23.067]], "at_a_height_of_-0.81_ang": ["Zr 0.000 0.000 0.000", "Ti 0.423 0.000 2.697", "Ti 2.976 0.000 -0.098", "Ti -1.539 2.330 -1.091", "Ti -1.539 -2.330 -1.091", "Ti 1.475 2.341 -1.188", "Ti 1.475 -2.341 -1.188", "Ti -1.029 2.362 1.648", "Ti -1.029 -2.362 1.648", "Ti -3.079 0.000 -0.218", "Ti 1.466 0.000 -2.744", "Ti -1.517 0.000 -2.729", "Ti 1.863 2.339 1.491", "Ti 1.863 -2.339 1.491", "Ti -2.526 0.000 2.495", "Ti 3.314 0.000 2.582", "Ti -0.039 2.315 -3.623", "Ti -0.039 -2.315 -3.623", "Ti -0.022 4.599 -0.046", "Ti -0.022 -4.599 -0.046", "Ti 0.429 2.332 4.189", "Ti 0.429 -2.332 4.189", "Ti -4.014 -2.310 1.458", "Ti -4.014 2.310 1.458", "Ti 4.379 0.000 -2.713", "Ti -1.067 0.000 5.073", "Ti 2.906 2.331 -3.658", "Ti 2.906 -2.331 -3.658", "Ti -2.968 -2.317 -3.640", "Ti -2.968 2.317 -3.640"], "at_the_reference": ["Zr 0.000 0.000 0.000", "Ti 0.000 -2.365 -1.729", "Ti 0.000 2.365 -1.729", "Ti -1.511 -2.355 0.901", "Ti -1.511 2.355 0.901", "Ti 1.512 -2.355 0.901", "Ti 1.512 2.355 0.901", "Ti 2.986 0.000 0.027", "Ti -2.986 0.000 0.028", "Ti -1.475 0.000 -2.604", "Ti 1.476 0.000 -2.604", "Ti -1.501 0.000 2.593", "Ti 1.502 0.000 2.593", "Ti 2.915 -2.312 -1.668", "Ti 2.915 2.312 -1.668", "Ti -2.915 -2.312 -1.667", "Ti -2.915 2.312 -1.667", "Ti 0.000 -2.321 3.407", "Ti 0.000 2.321 3.407", "Ti 0.000 4.623 0.008", "Ti 0.000 -4.623 0.008", "Ti -1.476 -2.328 -4.230", "Ti -1.476 2.328 -4.230", "Ti 1.477 -2.327 -4.230", "Ti 1.477 2.327 -4.230", "Ti 2.936 -2.325 3.440", "Ti 2.936 2.325 3.440", "Ti -2.935 -2.325 3.440", "Ti -2.935 2.325 3.440", "Ti 4.408 0.000 -2.548"]}, "notes_on_the_results": {"doubts": ["r²SCAN gave the host's atoms moments of up to 0.65 μB, though it isn't a magnet, and magnetised the fault even without a guest. It tends to overstate metals' magnetism."]}, "run_times": ["r²SCAN relaxation of the perfect crystal, in the DFT code (2 atoms): 17 s on 8 vCPUs (AMD EPYC).", "r²SCAN single points of the perfect crystal, in the DFT code (18 atoms): 259 s on 8 vCPUs (AMD EPYC).", "r²SCAN relaxations and single points along a slip, in the DFT code, 2 runs (18 atoms): 1,032 to 3,156 s each on 16 vCPUs (AMD EPYC).", "a search of a guest's sites and forms on the learned potential PET-MAD (144 atoms): 38 s on 16 vCPUs (AMD EPYC).", "r²SCAN runs of the wide cell without a guest, in the DFT code, 2 runs (144 atoms): 135 to 595 s each on 16 vCPUs (AMD EPYC, Intel Xeon 6975P-C).", "r²SCAN relaxation and single point of a guest at one site, in the DFT code, 5 runs (144 atoms): 4,724 to 10,727 s each on 32 vCPUs (AMD EPYC, AMD EPYC 9755, Intel Xeon).", "PBEsol search for the perfect crystal's volume, in the DFT code (2 atoms): 5 s on 8 vCPUs (AMD EPYC).", "PBEsol single points on r²SCAN's structures, in the DFT code, 3 runs (144 atoms): 1,126 to 1,340 s each on 16 vCPUs (AMD EPYC 9755).", "RPBE search for the perfect crystal's volume, in the DFT code (2 atoms): 7 s on 8 vCPUs (AMD EPYC).", "RPBE single points on r²SCAN's structures, in the DFT code, 3 runs (144 atoms): 1,567 to 1,811 s each on 16 vCPUs (AMD EPYC 9755, Intel Xeon 6975P-C)."]}